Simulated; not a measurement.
{"material": "P2₁3 CoSi(110) on F-43m BP(110)", "family": "metals on semiconductors and insulators", "design": {"substrate": "BP", "film": "CoSi", "fit": 1}, "method": "One abrupt interface between two stoichiometric slabs in vacuum, at 0 K, with the film strained to the substrate. Indices are on the axes of each space group's standard setting. Each crystal was relaxed beforehand in r²SCAN+rVV10 in VASP. The learned potential PET-MAD ranked its faces and endings, and with D3 chose the arrangement, and but for magnetic metals and some other magnets set the film's thinning and inner displacements and each slab's far face, which DFT holds as they are. r²SCAN+rVV10 in our DFT code (PAW, 480 eV, dipole correction) relaxed up to 6 Å on each side of the interface, and the same atoms of each slab alone, for up to three pairs of endings. The values are those of the pair with the highest work of separation less the cost of its two cuts, which is the potential's less what the bare slabs gain in DFT. Band edges are those of the unstrained bulk crystals in HSE06, plus any spin–orbit shift from r²SCAN in VASP, lined up by the atoms' potentials in each slab's middle, and followed to the interface along any field there.", "check_against_measurements": {"summary": "The barriers were compared with published measurements on 249 pairs, whatever face was measured and with a pair's two barriers related by its measured gap, and were 0.45 eV off for electrons and 0.53 for holes (root mean square), with the largest misses on wide gaps. Their differences between two substrates under one metal beat predicting none, though for electrons only narrowly without the gaps of over 5 eV, but those between two metals on one substrate didn't: they were 0.44 eV off against 0.38, though 70% of those measured at 0.2 eV or more had the right sign. The works were compared with those of 62 pairs, mostly from liquid drops on ceramics or glass and then raised by 28% (the median by which the solid metals' calculated surface energies exceed their liquids' measured surface tensions), and were 0.76 J/m² too high on average, most of all on nitrides, SiC and diamond, and their differences were worse than predicting none (1.04 against 0.54 J/m²). The dipole is unchecked. Where two metals' barriers were calculated to differ by 0.65 eV or more, the measured difference was typically a third of that, so a ranking of metals is the calculation's, and may not hold in real contacts. The 25 electron barriers that were calculated at 0.6 eV or less, with 1.5 eV or more for holes, were 0.5 eV too low on average. About a fifth of the library was added after this comparison: most of its magnets, ordered alloys and semimetals, every crystal of over 24 atoms, and those with Pr, Nd or a noble gas. Eleven electron barriers with those metals, seven of them Cr's, were then 0.77 eV off, or 0.43 without Cr on BN, which was 2.2 eV too low. Three more were stopped unfinished.", "properties": {"electron barrier": {"bar": "missed, with an error in a change of substrate of 0.63 eV, against a bar of 0.40 and 1.31 for predicting no change", "least_change_taken_as_resolved": "0.65 eV"}, "hole barrier": {"bar": "missed, with an error in a change of substrate of 0.80 eV, against a bar of 0.40 and 1.71 for predicting no change", "least_change_taken_as_resolved": "0.8 eV"}}, "failed": {"a barrier's change between two metals on one substrate": "an error of 0.44 eV, against a bar of 0.40 and 0.38 for predicting no change", "work of separation": "an error in a change of 1.04 J/m², against a bar of 0.45 and 0.54 for predicting no change"}}, "known_limit": "Against measurements of liquid metals on crystals with a gap, this method's works of separation did worse than predicting no change. They are those of ideal, clean faces, and can be many times the measured ones, above all on diamond, SiC and nitrides. Our DFT code often warns that a k-mesh, which is shifted off Γ, lacks the crystal's symmetry. For 107 bulk crystals with that warning, the HSE06 gaps were within 0.1 eV of VASP's. Its effect on the slabs is untested.", "warnings": ["Nothing tests how far the two crystals would react in time, or whether this interface could be grown. Other faces, endings or oxygen contents can give very different values."], "substrate": {"formula": "BP", "space_group": "F-43m", "lattice_lengths_A": [4.527, 4.527, 4.527], "face": "(110)", "cells_in_the_ending": 1, "outer_planes_before_relaxing": "BP, BP at 1.6 Å", "on_the_relaxed_bare_face": "each element's outermost atom lies at a depth of 0.0 Å for P and 0.5 Å for B", "hse06_gap_eV": 1.95, "r2scan_rvv10_gap_without_spin_orbit_coupling_eV": 1.38, "spin_orbit_coupling_included": false, "bare_ionisation_energy_eV": 6.09, "bare_electron_affinity_eV": 4.13}, "film": {"formula": "CoSi", "space_group": "P2_13", "lattice_lengths_A": [4.376, 4.376, 4.376], "face": "(110)", "cells_in_the_ending": 1, "outer_planes_before_relaxing": "Si, CoSi at 0.6 Å, Co₂ at 1.4 Å, CoSi at 2.1 Å", "on_the_relaxed_bare_face": "each element's outermost atom lies at a depth of 0.0 Å for Si and 0.6 Å for Co", "note": "The lattice lengths are the unstrained crystal's, and the bare levels the strained film's.", "bare_work_function_eV": 5.17}, "fit": "1 cell of CoSi(110) on 2 of BP(110), with [001] along [001], in 29.0 Å² and 88 atoms; the film is strained by +3.5% and +3.5% in the plane and −2.0% along its normal", "values": {"electron_barrier_eV": 1.35, "hole_barrier_eV": 0.6, "work_of_separation_J_per_m2": 2.43, "shortest_distance_across_A": 1.93, "interface_dipole_eV": -0.31}, "standard_errors": {}, "definitions": {"electron_barrier_eV": "The substrate's conduction edge less the Fermi level.", "hole_barrier_eV": "The Fermi level less the substrate's valence edge.", "work_of_separation_J_per_m2": "The energy to part the interface into two relaxed slabs, with the film still strained.", "shortest_distance_across_A": "The shortest distance between an atom of the substrate and one of the film.", "interface_dipole_eV": "How far joining raises the film's levels against the substrate's, from where a common vacuum level puts them."}, "search": ["the learned potential PET-MAD, with D3's dispersion, relaxed 32 placings, and has a work of separation of 2.65 J/m² for this one", "BP ends, before relaxing and in one cell of its face, in BP, BP at 1.6 Å", "CoSi ends, before relaxing and in one cell of its face, in Si, CoSi at 0.6 Å, Co₂ at 1.4 Å, CoSi at 2.1 Å", "CoSi is chiral, and the search may have laid it in either hand"], "other_endings": [], "bonding": "shortest distance across 1.93 Å (Si–B, the film's atom first); contacts within 1.17 times their covalent radii and 0.7 Å of both atoms' shortest: Si–B 6.9 per nm² at 1.93–2.23 Å, Co–P 6.9 per nm² at 2.18–2.28 Å, Co–B 3.5 per nm² at 2.32 Å", "structure": {"cell_A": [[0.0, 4.527, 0.0], [-6.402, 0.0, 0.0], [0.0, 0.0, 48.0]], "symbols": "B P B P B P B P B P B P B P B P B P B P B P B P B P B P B P B P B P B P B P B P B P B P B P B P B P B P B P B P Si Co Si Co Co Co Si Si Si Co Si Co Co Co Si Si Si Co Si Co Co Co Si Si Si Co Si Co Co Co Si Si", "substrate_atoms": 56, "positions_from_the_learned_potential_A": [[-1.6, 2.03, 7.55], [-3.2, 1.09, 7.08], [-3.2, 0.0, 8.8], [-1.6, 3.43, 8.82], [-1.6, 2.26, 10.43], [-3.2, 1.13, 10.42], [-3.2, 0.0, 12.03], [-1.6, 3.4, 12.03], [-1.6, 2.26, 13.63], [-3.2, 1.13, 13.63], [-3.2, 0.0, 15.23], [-1.6, 3.4, 15.23], [-1.6, 2.26, 16.83], [-3.2, 1.13, 16.83], [-3.2, 0.0, 18.43], [-1.6, 3.4, 18.43], [-1.6, 2.26, 20.03], [-3.2, 1.13, 20.03], [-3.2, 0.0, 21.63], [-1.6, 3.4, 21.63], [-1.6, 2.26, 23.23], [-3.2, 1.13, 23.23], [-3.2, 4.53, 24.84], [-1.61, 3.39, 24.85], [-1.62, 2.25, 26.47], [-3.2, 1.12, 26.45], [-3.21, 0.0, 28.06], [-1.61, 3.44, 28.06], [-4.8, 2.03, 7.55], [-6.4, 1.09, 7.08], [-6.4, 0.0, 8.8], [-4.8, 3.43, 8.82], [-4.8, 2.26, 10.43], [-6.4, 1.13, 10.42], [0.0, 0.0, 12.03], [-4.8, 3.4, 12.03], [-4.8, 2.26, 13.63], [0.0, 1.13, 13.63], [0.0, 0.0, 15.23], [-4.8, 3.4, 15.23], [-4.8, 2.26, 16.83], [0.0, 1.13, 16.83], [0.0, 0.0, 18.43], [-4.8, 3.4, 18.43], [-4.8, 2.26, 20.03], [0.0, 1.13, 20.03], [0.0, 0.0, 21.63], [-4.8, 3.4, 21.63], [-4.8, 2.26, 23.22], [-0.0, 1.13, 23.21], [-0.01, 0.0, 24.8], [-4.8, 3.4, 24.82], [-4.79, 2.23, 26.4], [-0.01, 1.15, 26.37], [-6.39, 4.45, 27.81], [-4.81, 3.37, 27.98], [-1.1, 2.67, 40.92], [-1.66, 0.38, 40.36], [-3.59, 3.63, 40.34], [-4.11, 1.4, 39.74], [-5.8, 3.6, 39.58], [-1.89, 2.66, 38.83], [-6.33, 1.29, 39.1], [-2.58, 0.48, 38.33], [-4.2, 2.74, 37.98], [-4.88, 0.39, 37.4], [-0.36, 3.57, 37.42], [-0.99, 1.37, 36.76], [-2.57, 3.63, 36.52], [-5.09, 2.66, 35.88], [-3.18, 1.31, 35.91], [-5.8, 0.48, 35.34], [-0.97, 2.74, 34.96], [-1.67, 0.4, 34.4], [-3.59, 3.58, 34.39], [-4.2, 1.36, 33.76], [-5.77, 3.64, 33.54], [-1.91, 2.73, 32.89], [-6.39, 1.31, 32.92], [-2.6, 0.44, 32.27], [-4.08, 2.77, 31.99], [-4.86, 0.39, 31.45], [-0.38, 3.57, 31.28], [-1.05, 1.38, 30.89], [-2.47, 3.55, 30.29], [-4.99, 2.62, 30.02], [-3.18, 1.26, 29.78], [-5.94, 0.76, 29.48]], "relaxed_positions_A": [[-1.6, 2.03, 7.55], [-3.2, 1.09, 7.08], [-3.2, 0.0, 8.8], [-1.6, 3.43, 8.82], [-1.6, 2.26, 10.43], [-3.2, 1.13, 10.42], [-3.2, 0.0, 12.03], [-1.6, 3.4, 12.03], [-1.6, 2.26, 13.63], [-3.2, 1.13, 13.63], [-3.2, 0.0, 15.23], [-1.6, 3.4, 15.23], [-1.6, 2.26, 16.83], [-3.2, 1.13, 16.83], [-3.2, 0.0, 18.43], [-1.6, 3.4, 18.43], [-1.6, 2.26, 20.03], [-3.2, 1.13, 20.03], [-3.2, 0.0, 21.63], [-1.6, 3.4, 21.63], [-1.6, 2.26, 23.24], [-3.2, 1.13, 23.24], [-3.2, 4.53, 24.86], [-1.61, 3.4, 24.85], [-1.62, 2.26, 26.48], [-3.2, 1.14, 26.47], [-3.22, -0.02, 28.07], [-1.6, 3.47, 28.04], [-4.8, 2.03, 7.55], [-6.4, 1.09, 7.08], [-6.4, 0.0, 8.8], [-4.8, 3.43, 8.82], [-4.8, 2.26, 10.43], [-6.4, 1.13, 10.42], [0.0, 0.0, 12.03], [-4.8, 3.4, 12.03], [-4.8, 2.26, 13.63], [0.0, 1.13, 13.63], [0.0, 0.0, 15.23], [-4.8, 3.4, 15.23], [-4.8, 2.26, 16.83], [0.0, 1.13, 16.83], [0.0, 0.0, 18.43], [-4.8, 3.4, 18.43], [-4.8, 2.26, 20.03], [0.0, 1.13, 20.03], [0.0, 0.0, 21.63], [-4.8, 3.4, 21.63], [-4.8, 2.26, 23.23], [-0.0, 1.13, 23.21], [-0.01, 0.0, 24.8], [-4.8, 3.4, 24.82], [-4.79, 2.24, 26.4], [-0.01, 1.15, 26.36], [-6.39, 4.48, 27.84], [-4.82, 3.39, 27.96], [-1.17, 2.8, 40.95], [-1.74, 0.5, 40.39], [-3.66, 3.75, 40.37], [-4.18, 1.53, 39.77], [-5.87, 3.72, 39.61], [-1.96, 2.78, 38.86], [-6.4, 1.41, 39.13], [-2.65, 0.6, 38.36], [-4.28, 2.86, 38.01], [-4.96, 0.51, 37.43], [-0.44, 3.69, 37.45], [-1.06, 1.5, 36.79], [-2.65, 3.76, 36.55], [-5.17, 2.78, 35.91], [-3.25, 1.43, 35.94], [-5.87, 0.6, 35.37], [-1.05, 2.86, 34.99], [-1.73, 0.52, 34.42], [-3.66, 3.71, 34.41], [-4.26, 1.48, 33.79], [-5.84, 3.77, 33.56], [-1.98, 2.87, 32.89], [-6.46, 1.45, 32.93], [-2.65, 0.56, 32.29], [-4.16, 2.89, 32.01], [-4.92, 0.48, 31.46], [-0.47, 3.71, 31.3], [-1.14, 1.53, 30.87], [-2.52, 3.67, 30.12], [-5.02, 2.7, 30.02], [-3.26, 1.35, 29.84], [-5.99, 0.85, 29.5]], "largest_force_eV_per_A": 0.06}, "run_times": ["structure search with the learned potential PET-MAD and D3 (88 atoms): 167 s on 16 vCPUs (Intel Xeon).", "r²SCAN+rVV10 potentials and edges of a bulk crystal in our DFT code (2 atoms): 6 s on 16 vCPUs (Intel Xeon).", "HSE06 band edges of a bulk crystal in our DFT code (2 atoms): 7 s on 16 vCPUs (Intel Xeon).", "r²SCAN+rVV10 relaxation of a slab in our DFT code, 3 runs (32 to 88 atoms): 32 to 255 s each on 16 vCPUs (AMD EPYC).", "r²SCAN+rVV10 single point of a slab in our DFT code, 3 runs (32 to 88 atoms): 36 to 127 s each on 16 vCPUs (AMD EPYC)."]}